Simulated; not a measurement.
{"title": "Re dissolved in ZrN", "series": ["Guests in ZrN, between the sites", "Guests in ZrN, on the Zr site", "Re in conducting nitrides, between the sites", "Re in conducting nitrides, on a metal's site"], "method": "Plane-wave PAW DFT in our DFT code, in a neutral periodic cell of the ideal crystal, of fixed size, at 0 K, with no zero-point energy or spin–orbit coupling. The learned potential PET-OMat-S 1.0 proposed starting structures, and gives none of the values. r²SCAN relaxed them with quicker settings: a 2×2×2 k-mesh, a smearing of 0.2 eV, coarser grids, larger cores for a host's late metals, and plane waves that fade out around 390 eV. r²SCAN's energies are single points at those structures, on a 6×6×6 mesh (interpolated from a coarser one) with that cutoff at 510 eV and a search for lower electronic and magnetic states, and are extrapolated from a smearing of 0.1 eV to none. PBEsol, RPBE and optB86b-vdW gave single points on the coarse mesh, with spin only where r²SCAN has moments and with those structures stretched to each one's own lattice, and take r²SCAN's correction for the mesh.", "definitions": "A solution energy is that of putting one guest atom in the crystal, and is positive where that costs energy. The guest comes from hexagonal close-packed Re. A removed host atom goes to a reservoir at either of two limits. Each is where the host meets that pure element (hexagonal close-packed Zr; N₂ gas) or, if that comes first, where the other element's vacancies cost nothing. Each method has its own limits, which are named as in r²SCAN. These are outer bounds, which ignore antisites, the host's other compounds and any that the guest would form. A relaxation volume is by how much the defect would swell a free crystal, from the cell's pressure. The strain energy is roughly what that swelling would take off the solution energy, and hasn't been taken off. A route's highest saddle includes the making of any vacancy, and so is its activation energy in equilibrium, along its easiest direction. Routes and sites that aren't listed aren't compared, and may be lower.", "known_errors": "These solution energies haven't been checked against measurements. Interstitials' barriers in compounds haven't been checked against measurements. In tests, a final mesh 1.6 times as dense moved 9 solution energies by 0.03 eV on average (0.9% of their size, and 0.06 eV at most). Cells of twice the size moved 15 solution energies by 0.05 eV on average (1.4% of their size, and 0.19 eV at most). VASP in our DFT code's place moved 9 solution energies by 0.01 eV on average (0.3% of their size, and 0.03 eV at most).", "host": {"name": "ZrN", "structure": "rock salt", "space_group": "Fm-3m (225)", "r²SCAN lattice constants, Å": [4.586, 4.586, 4.586], "r²SCAN bulk modulus, GPa": 262, "supercell": "128 sites, at least 12.97 Å from their images", "formation energy, eV per atom": {"r²SCAN": -1.94, "PBEsol": -1.94, "RPBE": -1.54, "optB86b-vdW": -1.95}, "r²SCAN mean Bader charges, e": {"Zr": 1.98, "N": -1.98}, "r²SCAN chemical potentials, in eV from the pure elements'": {"Zr-rich (where N vacancies cost nothing)": {"Zr": -0.4, "N": -3.48}, "N-rich (where Zr vacancies cost nothing)": {"Zr": -2.62, "N": -1.26}}}, "sites": {"on the Zr site": {"solution energy, eV": {"against pure Zr": {"r²SCAN": 4.99, "PBEsol": 4.96, "RPBE": 4.8, "optB86b-vdW": 4.91}, "Zr-rich (where N vacancies cost nothing)": {"r²SCAN": 4.58, "PBEsol": 4.48, "RPBE": 4.35, "optB86b-vdW": 4.52}, "N-rich (where Zr vacancies cost nothing)": {"r²SCAN": 2.37, "PBEsol": 1.51, "RPBE": 2.38, "optB86b-vdW": 1.7}}, "agreement": "r²SCAN, PBEsol, RPBE and optB86b-vdW put its value against pure Zr from 4.80 to 4.99 eV, a spread of 4% of r²SCAN's value.", "in r²SCAN": {"guest's nearest atoms' distances, Å": {"N": [2.29, 2.29, 2.29, 2.3, 2.3, 2.3]}, "guest's Bader charge, e": 0.99, "guest's Bader volume, Å³": 15.0, "guest's moment, μB": 0.0, "relaxation volume, Å³": -4.6, "those distances in the perfect crystal, Å": {"N": [2.29, 2.29, 2.29, 2.29, 2.29, 2.29]}, "guest's distance from the site, Å": 0.01, "largest move of a host atom, Å": 0.05, "strain energy of the fixed cell, eV": 0.01, "atoms around the guest (x y z from it, Å)": "N -2.29 0.00 0.00; N 0.00 0.00 -2.29; N 0.00 -2.29 0.00; N 0.01 2.30 0.01; N 0.01 0.00 2.30; N 2.30 0.00 0.01; Zr -2.26 0.00 -2.26; Zr -2.26 2.26 0.00; Zr 0.01 2.26 -2.26; Zr -2.26 -2.27 0.01; Zr -2.26 0.00 2.27; Zr 0.01 -2.27 -2.26; Zr 2.27 0.00 -2.26; Zr 0.01 -2.27 2.27; Zr 2.27 -2.27 0.00; Zr 0.00 2.27 2.27; Zr 2.27 2.27 0.00; Zr 2.27 0.00 2.27"}}, "added, as an interstitial": {"solution energy, eV": {"r²SCAN": 10.05, "PBEsol": 10.22, "RPBE": 9.68, "optB86b-vdW": 10.07}, "agreement": "r²SCAN, PBEsol, RPBE and optB86b-vdW put it from 9.68 to 10.22 eV, a spread of 5% of r²SCAN's value.", "in r²SCAN": {"form": "The guest lies off the sites, 1.17 Å from the nearest. Empty or shared site: Zr (1.2 Å from the guest). An atom of Zr (2.3 Å from the guest) lies off the sites, 2.09 Å from an atom of N.", "guest's nearest atoms' distances, Å": {"N": [2.02, 2.02, 2.02], "Zr": [2.27, 2.58, 2.58, 2.58]}, "guest's Bader charge, e": 0.09, "guest's Bader volume, Å³": 15.6, "guest's moment, μB": 0.0, "relaxation volume, Å³": 25.2, "atoms around the guest (x y z from it, Å)": "N -1.83 0.61 0.61; N 0.61 -1.83 0.61; N 0.61 0.61 -1.83; Zr 1.31 1.31 1.31; Zr -1.76 -1.76 0.70; Zr -1.76 0.70 -1.76; Zr 0.70 -1.76 -1.76; N -1.69 -1.69 -1.69; Zr -1.56 0.66 2.91; Zr 0.66 -1.56 2.91; Zr -1.56 2.91 0.66; Zr 0.66 2.91 -1.56; Zr 2.91 0.66 -1.56; Zr 2.91 -1.56 0.66; N 3.24 0.73 0.73; N 0.73 3.24 0.73; N 0.73 0.73 3.24", "strain energy of the fixed cell, eV": 0.34}}}, "compared": {"Zr-rich (where N vacancies cost nothing)": {"lowest of these sites": {"r²SCAN": "Zr site", "PBEsol": "Zr site", "RPBE": "Zr site", "optB86b-vdW": "Zr site"}, "each route's highest saddle over the guest on its lowest site, eV": {"as an interstitial": {"r²SCAN": 6.65, "PBEsol": 7.08, "RPBE": 6.48, "optB86b-vdW": 6.77}}}, "N-rich (where Zr vacancies cost nothing)": {"lowest of these sites": {"r²SCAN": "Zr site", "PBEsol": "Zr site", "RPBE": "Zr site", "optB86b-vdW": "Zr site"}, "each route's highest saddle over the guest on its lowest site, eV": {"as an interstitial": {"r²SCAN": 8.87, "PBEsol": 10.06, "RPBE": 8.45, "optB86b-vdW": 9.59}}}}, "run_times": ["r²SCAN relaxation of the perfect supercell, in our DFT code (128 atoms): 57 s on 16 vCPUs (AMD EPYC).", "r²SCAN single points at the full cutoff, on the fine mesh with a search for lower electronic states, and on the coarse mesh, in our DFT code (128 atoms): 1,172 s on 16 vCPUs (Intel Xeon).", "single points in PBEsol, RPBE, optB86b-vdW, in our DFT code (128 atoms): 121 s on 8 vCPUs (AMD EPYC).", "relaxations of a reference crystal or molecule in each functional, in our DFT code, 8 runs (2 atoms): 6 to 15 s each on 8 vCPUs (AMD EPYC).", "a search for single sites' forms with the learned potential PET-OMat-S 1.0, which only proposes structures (128 atoms): 71 s on 4 vCPUs (AMD EPYC).", "r²SCAN relaxations of one site, in our DFT code (128 atoms): 297 s on 8 vCPUs (Intel Xeon 6975P-C).", "r²SCAN single points at the full cutoff, on the fine mesh with a search for lower electronic states, and on the coarse mesh, in our DFT code, 3 runs (128 to 129 atoms): 36 to 56 s each on one H100.", "single points in PBEsol, RPBE, optB86b-vdW, in our DFT code, 2 runs (128 to 129 atoms): 12 to 19 s each on one H100.", "a search for forms and paths with the learned potential PET-OMat-S 1.0, which only proposes structures (129 atoms): 690 s on 8 vCPUs (AMD EPYC).", "a stretch of the search for the lowest path, which is many r²SCAN relaxations and elastic bands, in our DFT code (129 atoms): 101 s on one H100."]}